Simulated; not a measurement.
{"property": "nucleation of a metal on a surface: a small cluster, flat against heaped", "metal": "Pt", "atoms": 6, "substrate": "bare TaC(100)", "series": ["Pt clusters on bare TaC(100), by the number of atoms", "Clusters of 6 atoms on bare TaC(100), by the metal", "Clusters of 6 Pt atoms, by the substrate"], "slab": "The slab was cut from the bulk crystal, with 4 atomic layers. The lowest 2 are held at the bulk's places. Its cell has 104 atoms. ", "method": "Plane-wave PAW DFT, with a dipole correction, a 3×3 k-mesh and 0.15 eV of Gaussian smearing, from which the energies are extrapolated to none. r²SCAN+rVV10 (cutoff 570 eV) chose the structures. RPBE (420 eV) and PBEsol (420 eV) relaxed those again wherever they give a value, with no wider search. All are on r²SCAN+rVV10's lattice. In the DFT code each final energy had a search for lower electronic states with collinear spins, which doesn't try every magnetic order. There is no spin–orbit, zero-point or thermal term, and no vibrations were calculated. The free atom is in each method's lowest state, which needn't be the real atom's.", "search": "The learned potentials PET-MAD-S v1.6.0 and PET-OMat-S v1.0.0 (with D3) and a third one relaxed 510 random, grown and altered starts, and any that split or came within 4.3 Å of its periodic image was dropped. r²SCAN+rVV10 at 450 eV on a 2×2 k-mesh shifted off Γ began to relax 24 of their low structures, and went on with 5, of which 2 had the full settings. A potential also chose some of the relaxations' steps, but every structure here ends on DFT's own forces (at most 0.06 eV/Å, or 0.08 in the other relaxed methods).", "definitions": "A cluster is heaped if an atom sits on top of others, or stands over 1.2 Å above one and clearly further from the slab, so an upright one counts. Any other is called flat, and can be tilted, puckered or even three-dimensional. Either may be a saddle. One under which a bond of the slab has parted counts apart, as reacted. Reactions, alloying and defects weren't searched for. But for their difference, the energies are of the lower of flat and heaped, and a positive binding is a gain.", "known_errors": "This method missed our own marks against measurements. In r²SCAN+rVV10, dimers' binding on metals had a median error of 47% (0.09 eV; always guessing the measured median gives 34%), too strong in 6 of 14, with the right sign in 10 of 11 changes over 0.1 eV. Lone atoms' binding, nearly all on metals, had a median error of 26% (0.53 eV; always guessing the measured median gives 15%), too strong in 21 of 26, with the right sign in 48 of 62 changes over 0.1 eV. Whether the flat cluster of six is the lower gave the observed wetting in 50 of 59 pairs, and wrongly said 'wets' in 9 and 'does not wet' in 0, while guessing that metals alone are wetted gets 50. No nitride, silica or passivated face was among these. A search of twice the effort from another seed, on 25 random pairs of this sort, ended over 0.1 eV lower for 8 of 129 structures and as much higher for 1 (by at most 1.2 eV, or 11% of that one's binding against free atoms). It found 6 forms that the first hadn't, and missed 3. With a denser mesh (and a metal one layer thicker) or a wider sheet, the binding per atom of 12 clusters of four against free atoms moved by at most 0.09 eV (2%). Heaped less flat moved by at most 0.11 eV (10% of its mean size), but for one case whose new search missed the lowest heap, by 2.0 eV.", "doubts": ["Some of these results are doubtful; see the notes after them."], "energies_eV": {"heaped less flat, for the whole cluster (positive if flat is lower)": {"r²SCAN+rVV10": -0.22, "RPBE": -0.43, "PBEsol": -0.1}, "binding per atom, against lone adatoms": {"r²SCAN+rVV10": 0.59, "RPBE": 0.45, "PBEsol": 0.62}, "binding of the last atom, against a lone adatom": {"r²SCAN+rVV10": 0.67, "RPBE": 0.44, "PBEsol": 0.68}, "energy per atom over the bulk metal": {"r²SCAN+rVV10": 0.45, "RPBE": 0.23, "PBEsol": 0.4}, "binding per atom, against free atoms": {"r²SCAN+rVV10": 5.66, "RPBE": 4.6, "PBEsol": 6.01}, "binding against two clusters, of 4 and 2 atoms": {"r²SCAN+rVV10": 0.82, "RPBE": 0.53, "PBEsol": 0.79}, "binding against two clusters, of 3 and 3 atoms": {"r²SCAN+rVV10": 0.76, "RPBE": 0.65, "PBEsol": 0.7}}, "agreement_on_the_sign": {"heaped less flat, for the whole cluster (positive if flat is lower)": "all 3 methods agree", "binding per atom, against lone adatoms": "all 3 methods agree"}, "structures_in_r²SCAN+rVV10": {"surface_cell_ang": [[11.35, 0.0], [0.0, 11.35]], "flat": {"shape": "planar", "raised_atoms": 0, "distances_between_neighbours_ang": [2.74, 2.74, 2.74, 2.74, 2.82, 2.83, 2.92], "each_atom's_nearest_in_the_slab_ang": ["C 2.00", "C 1.99", "C 1.98", "C 1.99", "C 2.00", "C 1.98"], "heights_over_the_clean_slab's_highest_atom_but_H_ang": [1.84, 1.81, 1.79, 1.81, 1.84, 1.79], "largest_move_of_a_slab_atom_but_H_ang": 0.15, "bader_charge_e": -2.44, "atoms'_Hirshfeld_moments_muB": [0.0, 0.0, 0.0, 0.0, 0.0, 0.0], "moment_of_the_cell_muB": 0.0, "work_function_eV": 4.49, "binding_within_the_cluster_lifted_off_and_frozen_eV": 14.99, "binding_of_that_frozen_cluster_to_the_slab_eV": 18.78, "distance_to_its_periodic_image_ang": 5.2, "atoms_from_its_middle_ang": ["Pt -0.83 -1.20 0.03", "Pt 1.49 -2.66 0.00", "Pt -3.10 0.34 -0.02", "Pt -1.49 2.66 -0.01", "Pt 0.83 1.20 0.03", "Pt 3.10 -0.34 -0.02"], "nearest_slab_atoms_ang": ["C -3.54 0.46 -1.95", "C 3.54 -0.46 -1.95", "C -1.78 3.11 -1.93", "C 1.78 -3.11 -1.93", "C -0.88 -1.32 -1.97", "C 0.88 1.32 -1.97", "Ta 1.30 -0.87 -1.91", "Ta -1.30 0.87 -1.91", "Ta 3.10 1.82 -1.92", "Ta -3.10 -1.82 -1.92", "Ta -0.47 -3.56 -1.92", "Ta 0.48 3.55 -1.92", "Ta -4.00 2.68 -1.95", "Ta 4.00 -2.68 -1.95", "Ta -5.68 0.00 -1.92", "Ta -2.19 5.26 -1.98", "Ta 2.20 -5.26 -1.98"]}, "heaped": {"shape": "three-dimensional", "raised_atoms": 1, "distances_between_neighbours_ang": [2.61, 2.65, 2.66, 2.7, 2.72, 2.8, 2.83, 2.85, 2.88], "each_atom's_nearest_in_the_slab_ang": ["C 1.99", "C 2.01", "C 1.99", "C 1.98", "Ta 3.67", "C 1.98"], "heights_over_the_clean_slab's_highest_atom_but_H_ang": [1.79, 1.85, 1.8, 1.79, 3.56, 1.8], "largest_move_of_a_slab_atom_but_H_ang": 0.18, "bader_charge_e": -2.21, "atoms'_Hirshfeld_moments_muB": [0.0, 0.0, 0.0, 0.0, 0.0, 0.0], "moment_of_the_cell_muB": 0.0, "work_function_eV": 4.44, "binding_within_the_cluster_lifted_off_and_frozen_eV": 16.39, "binding_of_that_frozen_cluster_to_the_slab_eV": 17.6, "distance_to_its_periodic_image_ang": 5.0, "atoms_from_its_middle_ang": ["Pt 3.64 -0.80 -0.31", "Pt 1.30 0.57 -0.25", "Pt -1.05 2.08 -0.30", "Pt -0.38 -1.77 -0.31", "Pt -0.77 0.11 1.46", "Pt -2.75 -0.19 -0.30"], "nearest_slab_atoms_ang": ["C -3.00 -0.26 -2.26", "C -0.34 -2.05 -2.27", "C -1.24 2.40 -2.25", "C 4.06 -1.19 -2.21", "C 1.40 0.63 -2.25", "Ta 3.59 1.14 -2.17", "Ta -0.79 0.18 -2.21", "Ta 1.85 -1.66 -2.15", "Ta 0.99 2.87 -2.20", "Ta -3.48 1.98 -2.22", "Ta -2.57 -2.52 -2.21", "Ta -5.15 -0.71 -2.17", "Ta 0.09 -4.23 -2.23", "Ta -1.67 4.57 -2.24", "Ta 4.49 -3.37 -2.27"]}}, "lone_adatom": {"binding_against_the_free_atom_eV": {"r²SCAN+rVV10": 5.07, "RPBE": 4.15, "PBEsol": 5.4}, "in_r²SCAN+rVV10": {"each_atom's_nearest_in_the_slab_ang": ["C 1.98"], "heights_over_the_clean_slab's_highest_atom_but_H_ang": [1.79], "largest_move_of_a_slab_atom_but_H_ang": 0.13, "bader_charge_e": -0.59, "atoms'_Hirshfeld_moments_muB": [0.0], "moment_of_the_cell_muB": 0.0, "work_function_eV": 3.77}}, "free_atom's_unpaired_electrons": {"r²SCAN+rVV10": 2.0, "RPBE": 2.0, "PBEsol": 2.0}, "bulk_metal_cohesive_energy_eV": {"r²SCAN+rVV10": 6.11, "RPBE": 4.83, "PBEsol": 6.41}, "clean_slab_in_r²SCAN+rVV10": {"work_function_eV": 3.57}, "other_runs": "Those of the lone adatom, the clean slab and the other references are in this pair's record of two atoms, and each smaller cluster's in its own.", "notes_on_the_results": {"doubts": ["With 5 Pt a learned potential gave a lower structure that came too near its periodic image, such as an endless chain, so a larger cell may hold a lower and longer shape.", "The program questioned the state or energy of the free atom in PBEsol (fractionally_occupied_shell)."]}, "run_times": ["relaxations with a learned potential, and not DFT, 5 runs (110 atoms): 1 to 19 s each on one shared H100.", "search for a cluster's structures on the learned potential PET-MAD-S v1.6.0 (110 atoms): 409 s on 8 vCPUs (Intel Xeon).", "search for a cluster's structures on the learned potential PET-OMat-S v1.0.0 (110 atoms): 425 s on 8 vCPUs (AMD EPYC).", "r²SCAN+rVV10 points of a first look at a cluster, in the DFT code, 10 runs (110 atoms): 184 to 549 s each on 8 vCPUs (AMD EPYC, AMD EPYC 9755, Intel Xeon).", "r²SCAN+rVV10 points of a first look at a cluster (first steps chosen on PET-MAD-S v1.6.0, corrected to them), in the DFT code, 6 runs (110 atoms): 206 to 358 s each on 8 vCPUs (AMD EPYC, AMD EPYC 9755, Intel Xeon).", "r²SCAN+rVV10 points of a first look at a cluster (first steps chosen on PET-OMat-S v1.0.0, corrected to them), in the DFT code, 8 runs (110 atoms): 202 to 593 s each on 8 vCPUs (AMD EPYC, AMD EPYC 9755, Intel Xeon).", "r²SCAN+rVV10 points that relax a cluster (first steps chosen on PET-MAD-S v1.6.0, corrected to them), in the DFT code, 4 runs (110 atoms): 197 to 676 s each on 8 vCPUs (AMD EPYC 9755, Intel Xeon).", "r²SCAN+rVV10 points that relax a cluster, with the search for lower states (first steps chosen on PET-MAD-S v1.6.0, corrected to them), in the DFT code, 2 runs (110 atoms): 1,322 to 3,367 s each on 32 vCPUs (Intel Xeon).", "RPBE points that relax a cluster, with the search for lower states (first steps chosen on PET-MAD-S v1.6.0, corrected to them), in the DFT code, 2 runs (110 atoms): 536 to 633 s each on 32 vCPUs (AMD EPYC, Intel Xeon).", "PBEsol points that relax a cluster, with the search for lower states (first steps chosen on PET-MAD-S v1.6.0, corrected to them), in the DFT code, 2 runs (110 atoms): 660 to 1,046 s each on 32 vCPUs (AMD EPYC 9755, Intel Xeon).", "r²SCAN+rVV10 single points of a cluster lifted off its slab, with the search for lower states, in the DFT code, 2 runs (6 atoms): 672 to 968 s each on 8 vCPUs (AMD EPYC 9755)."]}